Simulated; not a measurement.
{"film": "amorphous Ga–Zn oxide (Ga:Zn = 1:2)", "defect": "one F in place of an O", "series": "F atoms in place of O in amorphous Ga–Zn oxide (Ga:Zn = 1:2), from site to site", "method": "Plane-wave PAW DFT in our DFT code, at the one k-point (¼, ¼, ¼) and at the film's own fixed lattice. r²SCAN found the structures, with the middle of a smooth cutoff at 330 eV in the searches and then at 540 eV. HSE06, DD-PBE0 and HISS are single points at those structures, at 510 eV. DD-PBE0 has 1/ε∞ = 0.302 of exact exchange, by the film's calculated ε∞, and HISS is a double range-separated hybrid. An even number of electrons was relaxed without spin, and then tested for a lower magnetic state in r²SCAN, but not in the hybrids. \"HSE06, relaxed\" is no single point, but has each structure converged again in HSE06. At each charge DFT relaxed starting structures about the site. Where a first round of those gave a form of the wanted sort, with an even number of electrons, a learned potential proposed more. The lowest form of that sort was taken, which needn't be the lowest in the cell. Where hops were searched, it then settled, step by step, into any lower minimum that it reaches with its charge kept, either over less than 0.2 eV or, if that minimum is no hop away, by a way no higher than its lowest hop. The film wasn't annealed about it. At +1 it's the ion F⁻ at the chosen O's site, or within 2.5 Å of it. At −1, r²SCAN searched for a form that traps two further electrons on metals, of which one lies within 4.2 Å of that site or of the ion. Where there is none, or the level (+1/−1) lies over the conduction edge, it's a shallow donor as far as this search shows, and any such trap is at most metastable. Its starts had the ion at or beside its site, so that form and level are for an ion that has had no time to diffuse away. Parting into a neutral vacancy and a distant ion is often lower, and is estimated apart, where both were calculated. That adds the vacancy's formation energy to that of the added ion that is its cell's lowest in r²SCAN, with no interaction or barrier. Charge 0 wasn't searched, since all three traps of one electron that we tested gave it to the band in a larger cell. A hop moves the defect by over 1.5 Å, or changes which anions are bonded to each other. It keeps its charge all the way, and in r²SCAN has a barrier back of at least 0.15 eV. Ways on which the charge leaves for a band weren't aimed at, and don't count. A move of under 2.5 Å counts only if the ion both loses a metal and gains one. Changing places with an O was hardly searched. A hop may only cross the void that it's in, and leaving that can take several times as much, so the lowest doesn't show how mobile it is. Its hops were aimed at places between the film's atoms. Most leave its own site vacant, though an O may move in. Those by way of a second vacancy, which may be far lower, weren't searched. A hop's barrier is r²SCAN's highest saddle over the start, with no zero-point energy or correction for images. Where it has several, those within 0.1 eV of that one were tested too, and some lower ones, as where its prefactor is large. Its rate adds the waiting time over any of them that lengthens the wait by a quarter or more in some method. An untested one may still be the slowest. A rate is along that one way, and counts no time in any minimum but the start. A hop's end may fall further. A single hop may be undone, so these aren't the activation energies of diffusion. Climbing-image nudged elastic bands (NEBs) ran towards the likeliest neighbouring minima. A saddle was sought at each hump, and any that converged was relaxed down both sides, until saddles, or NEBs with no hump, joined the two ends, or a few rounds had run. The lowest hops found are given, with each sort of end in turn. Rates are from harmonic transition-state theory with quantum modes and no thermal expansion, times Skodje and Truhlar's tunnelling factor for a parabolic barrier. A prefactor is one saddle's rate divided by exp(−barrier/kT), so it includes the zero-point energy, which the barrier leaves out. Every method's rate has r²SCAN's prefactor, in which any other mode within 15 cm⁻¹ of zero counts as 15. The modes are the whole cell's, at the lower cutoff. Structures and charges are r²SCAN's. A way that was still unjoined after a few rounds of NEBs was dropped, unless those put it under every joined hop, in which case more were run. In, Ga and Zn count as bonded to O, F or N within 2.65, 2.35 and 2.5 Å, and to Cl within 0.35 more. Two anions are bonded within 2.1 Å, or 2.3 with Cl. A metal's count of O leaves out an added O₂. Its bond to O is broken or made if it passes that length by 0.15 Å on both sides.", "film's_making": "The film is modelled by 7 cubic, periodic and stoichiometric cells of 156 atoms, with no surface and no hydrogen of their own. A learned potential cooled each from a melt, at 30 K/ps from 1,900 to 700 K, at no pressure. Most compositions were cooled more slowly, but those like this one then tend to crystallise. 1 more of this film's cells was dropped for beginning to crystallise. r²SCAN relaxed the cells to zero pressure, though a cube keeps a shear stress of about 1 GPa, and aged them: it put a vacancy (neutral, and +2) or a proton at each O, or a hydride beside each metal atom, relaxed, undid that and relaxed again, and kept any form that was over 0.04 eV lower with no O–O or metal–metal bond. A wider search can still find lower ones. A sputtered or ALD film isn't made so, and its structure may differ.", "known_errors": "At 14 sites of seven such defects in two compositions, r²SCAN's search was repeated with about twice the starts and paths. Two, of F and Cl in an O's place, found lower starts and hadn't ended. Of the others' 14 lowest barriers, eight stayed within 0.05 eV, and six fell, by 3 to 23%, so a lower hop is often missed. Converged again in cells four times as large, in r²SCAN at the lower cutoff, 13 barriers moved by 0.06 eV (root mean square; 4% of their mean), and one of them by about 20%. Another, which moves 26 atoms, didn't converge there. At the same structures, 94 r²SCAN barriers, none of them O₂'s, differed in VASP by 0.05 eV (root mean square; 4% of their mean), and the oxide ion's by 9%. Against the RPA at the same structures, 131 barriers of F, Cl, N₂ and the oxide ion differed by 8% in r²SCAN, 4% in HSE06, 5% in DD-PBE0 and 14% in HISS (root mean squares, over their mean of 1.3 eV). These defects' prefactors weren't tested, and nor was the harmonic approximation.", "lab_check": "We know of no measured barrier or rate that is surely this defect's, so these values are unchecked.", "cell": {"atoms": "Ga24 Zn48 O84", "side_Å": 12.62, "film's_density_g/cm³": 5.14}, "site": "cell 7, site 122 (Ga2Zn2), an O that was chosen at random, apart from its cell's others, though its defect then led to a lower form of the cell", "charges": [{"charge": "+1", "start": {"it_is": "a fluoride ion", "its_anions": [{"atom": "F", "its_metals_(and_how_many_O_each_has)": "Ga at 1.83 Å (3 O), Zn at 2.10 Å (3 O)", "Bader_charge_e": -0.79}]}, "search": "36 relaxations at neighbouring places, 29 NEBs and 33 saddles, some of which may be the same", "hops": [{"hop": "F moves to another place", "its_move_Å": 4.45, "its_metals": {"kept": "none", "lost": "GaZn", "gained": "GaZn2"}, "from_its_site_at_the_start_and_the_end_Å": [1.4, 4.4], "an_O_ends_within_1_Å_of_where_it_was": false, "saddles_on_the_way": 3, "film's_change": {"furthest_move": "F by 4.45 Å", "move_over_0.5_Å": "1 F, 5 Zn and 1 O", "bonds_broken": "4 Zn–O", "bonds_made": "4 Zn–O"}, "saddle": {"its_unstable_mode_moves_most": "F", "its_anions": [{"atom": "F", "its_metals_(and_how_many_O_each_has)": "Zn at 1.96 Å (3 O), Ga at 2.23 Å (3 O)", "Bader_charge_e": -0.81}], "atoms_within_3.5_Å_of_the_moving_F_xyz": "F 0.00 0.00 0.00; Zn -0.28 0.31 -1.92; Ga -1.81 0.46 1.22; Ga 0.23 -1.91 1.40; O -0.82 -0.61 2.21; O -2.44 1.24 -0.21; O -0.99 -1.42 -2.18; O 2.01 -1.40 1.43; O 1.43 1.16 -2.25; Zn 2.72 0.37 1.18; O -0.03 -3.13 0.10; Zn 0.26 -2.71 -1.71; O 1.97 2.00 1.86", "imaginary_wavenumber_cm⁻¹": 97}, "end": {"it_is": "a fluoride ion", "its_anions": [{"atom": "F", "its_metals_(and_how_many_O_each_has)": "Zn at 2.14 Å (3 O), Ga at 2.16 Å (4 O), Zn at 2.17 Å (3 O)", "Bader_charge_e": -0.81}]}, "end_over_the_start_eV": {"r²SCAN": 1.04, "HSE06": 1.14, "DD-PBE0": 1.17, "HISS": 1.27, "HSE06, relaxed": 1.13}, "barrier_eV": {"r²SCAN": 1.46, "HSE06": 1.55, "DD-PBE0": 1.58, "HISS": 1.64, "HSE06, relaxed": 1.55}, "barrier's_range_across_methods": {"eV": 0.18, "percent_of_their_mean": 12}, "zero-point_change_eV": -0.02, "other_saddles_that_slow_it": [{"over_r²SCAN's_highest_eV": {"r²SCAN": -0.09, "HSE06": -0.12, "DD-PBE0": -0.11, "HISS": -0.09}, "imaginary_wavenumber_cm⁻¹": 65, "zero-point_change_eV": -0.02, "prefactor_THz": {"100 °C": 7.7, "250 °C": 7.4, "400 °C": 7.2}}], "rates": {"100 °C": {"prefactor_THz": 16.0, "log10_of_the_rate_per_second": {"r²SCAN": -6.6, "HSE06": -7.7, "DD-PBE0": -8.1, "HISS": -9.0, "HSE06, relaxed": -7.7}, "range_in_decades": 2.4}, "250 °C": {"prefactor_THz": 16.0, "log10_of_the_rate_per_second": {"r²SCAN": -1.0, "HSE06": -1.8, "DD-PBE0": -2.1, "HISS": -2.7, "HSE06, relaxed": -1.8}, "range_in_decades": 1.7}, "400 °C": {"prefactor_THz": 16.0, "log10_of_the_rate_per_second": {"r²SCAN": 2.1, "HSE06": 1.5, "DD-PBE0": 1.3, "HISS": 0.7, "HSE06, relaxed": 1.5}, "range_in_decades": 1.4}}, "notes": ["Its rates count the other saddle given too, while the barrier and the prefactor beside them are those of r²SCAN's highest alone. A height over it is from single points at both saddles, as the search left them, with spin tested only at a narrow gap. Relaxed HSE06 takes HSE06's."]}], "barriers_of_the_other_hops_that_were_found,_in_r²SCAN_at_the_lower_cutoff_eV": [1.94, 1.99, 2.44, 2.6], "notes": ["While its hops were searched, it settled 0.24 eV under the first search's lowest form, in r²SCAN, and they start from there."]}], "note_on_the_runs": "A run of rough relaxations has up to four, with the time of all and the steps of the longest.", "run_times": ["rough r²SCAN relaxations of a search, in our DFT code, 20 runs (156 atoms): 227 to 1,901 s each on 4 vCPUs (AMD EPYC, Intel Xeon).", "rough r²SCAN bands, with their saddles and descents, in our DFT code, 72 runs (156 atoms): 172 to 8,601 s each on 4 vCPUs (AMD EPYC, Intel Xeon).", "r²SCAN saddle search and single point, in our DFT code (156 atoms): 257 s on 8 vCPUs (Intel Xeon).", "single points in HSE06, DD-PBE0, HISS, with the search for lower states, in our DFT code, 2 runs (156 atoms): 39 to 80 s each on one H100.", "HSE06 saddle search and single point, in our DFT code (156 atoms): 31 s on one H100.", "r²SCAN relaxation and single point, in our DFT code (156 atoms): 212 s on 8 vCPUs (Intel Xeon).", "HSE06 relaxation and single point, in our DFT code (156 atoms): 24 s on one H100.", "the whole cell's rough r²SCAN force constants, by finite differences, in our DFT code, 3 runs (156 atoms): 178 to 192 s each on one H100.", "single points in r²SCAN, HSE06, DD-PBE0, HISS, with the search for lower states, in our DFT code, 2 runs (156 atoms): 43 to 74 s each on one H100."]}